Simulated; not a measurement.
{"material": "amorphous As₄₉Ga₉Se₃₁.₉Te₁₀.₁", "family": "chalcogenide glasses", "design": {"Ge": 0, "As": 49, "Sb": 0, "Si": 0, "Ga": 9, "chalcogens": {"Se": 76, "Te": 24}}, "nominal_atomic_percent": {"As": 49, "Ga": 9, "Se": 31.92, "Te": 10.08}, "method": "One small cell of this glass, which a learned potential quenched from the melt. r²SCAN-D3 in the DFT code relaxed the atoms without spin, in a cell whose volume the potential had set, and HSE06 was run on the result. A gap lies between a cell's highest filled and lowest empty levels at Γ. The gap without tail states leaves about four orbitals per hundred atoms out of each band. The formation energy is from the elements' crystals, with no correction. The quench is many orders of magnitude faster than any real melt's, and the glass has no hydrogen or pores, so a deposited film may be denser or lighter. This composition may crystallise or unmix when it is really melted. In tests r²SCAN-D3 lowered the potential's resting cells by 20 to 75 meV/atom, so the potential's structures are approximate.", "check_against_measurements": "None of these values has been checked against measurements.", "atoms_in_the_cell": {"As": 40, "Ga": 8, "Se": 26, "Te": 8}, "shows_crystalline_order": false, "formation_energy_ev_per_atom": -0.068, "r2scan_gap_ev": 0.313, "r2scan_gap_without_tail_states_ev": 1.258, "hse06_gap_ev": 0.52, "hse06_gap_without_tail_states_ev": 1.658, "relaxation": {"converged": true, "steps": 14, "energy_change_ev": -1.863, "largest_force_left_ev_per_angstrom": 0.038}, "structure_from_the_learned_potential": {"cubic_cell_side_angstrom": 13.325, "positions_angstrom": {"As": [[9.964, 6.273, 11.24], [3.111, 9.35, 10.885], [1.064, 4.224, 13.155], [12.676, 3.02, 5.277], [9.305, 10.37, 7.645], [9.038, 12.544, 3.452], [8.302, 7.31, 5.77], [4.835, 5.105, 11.677], [2.98, 7.611, 9.025], [9.166, 0.697, 10.324], [6.432, 8.881, 6.339], [11.754, 6.743, 12.932], [7.868, 6.04, 0.736], [1.14, 8.542, 4.506], [2.621, 0.701, 1.143], [10.883, 1.752, 11.833], [4.613, 4.448, 2.637], [7.732, 13.152, 12.185], [2.598, 12.946, 10.707], [6.878, 12.749, 2.18], [4.195, 6.673, 1.695], [12.344, 11.084, 3.402], [13.058, 11.933, 13.061], [9.748, 9.338, 5.411], [7.601, 10.233, 4.578], [4.911, 12.549, 9.727], [0.105, 0.66, 1.095], [8.585, 0.415, 5.595], [4.731, 8.888, 2.916], [7.179, 8.657, 2.685], [10.725, 8.312, 10.062], [12.534, 0.083, 11.081], [13.215, 2.867, 7.705], [0.609, 4.881, 4.136], [6.284, 1.202, 4.9], [12.519, 6.941, 4.54], [10.905, 11.572, 0.802], [6.924, 1.895, 2.558], [5.718, 6.913, 13.062], [10.649, 11.99, 10.37]], "Ga": [[6.758, 3.464, 11.558], [4.077, 4.126, 5.116], [9.526, 9.693, 0.012], [10.765, 5.576, 7.54], [3.038, 1.21, 7.222], [1.875, 4.354, 8.152], [9.796, 0.384, 0.257], [5.628, 4.136, 8.345]], "Se": [[3.005, 2.759, 13.206], [5.953, 1.38, 12.486], [8.629, 4.026, 12.99], [7.691, 12.122, 7.145], [3.644, 2.839, 8.987], [10.429, 7.825, 1.285], [12.6, 6.988, 6.91], [1.58, 10.923, 9.882], [1.578, 5.942, 9.959], [4.642, 7.911, 5.089], [5.243, 10.179, 10.123], [4.307, 12.511, 7.43], [3.149, 12.202, 12.934], [13.322, 10.387, 5.539], [7.536, 3.146, 9.338], [6.277, 4.198, 6.084], [11.251, 11.754, 8.042], [2.637, 5.632, 6.281], [8.797, 9.303, 11.083], [0.727, 0.637, 7.686], [8.728, 6.789, 8.045], [7.216, 10.061, 0.77], [12.489, 8.691, 11.695], [5.356, 12.436, 4.006], [0.087, 13.233, 3.384], [3.04, 1.984, 4.964]], "Te": [[0.801, 9.61, 2.124], [9.61, 1.758, 2.524], [11.399, 4.577, 9.902], [5.444, 6.559, 9.51], [1.876, 6.723, 0.473], [12.758, 3.945, 1.928], [10.241, 3.906, 5.582], [7.106, 5.082, 3.075]]}}, "structure_relaxed_by_dft": {"cubic_cell_side_angstrom": 13.325, "positions_angstrom": {"As": [[10.091, 6.278, 11.344], [3.23, 9.274, 10.895], [0.695, 4.487, 13.286], [12.902, 3.074, 5.346], [9.279, 10.422, 7.64], [9.209, 12.5, 3.743], [8.436, 7.206, 5.877], [4.892, 5.045, 11.906], [3.156, 7.486, 9.081], [9.0, 0.547, 10.001], [6.542, 8.728, 6.377], [11.862, 6.994, 13.017], [8.071, 5.786, 0.967], [1.118, 8.58, 4.315], [2.353, 0.929, 0.866], [10.712, 1.611, 11.465], [4.545, 4.408, 2.764], [7.764, 13.166, 12.033], [2.512, 12.82, 10.536], [7.302, 12.499, 2.05], [4.391, 6.61, 1.76], [12.377, 11.112, 3.381], [12.936, 11.999, 12.988], [9.754, 9.301, 5.445], [7.558, 10.187, 4.689], [4.825, 12.567, 9.549], [13.196, 0.775, 0.903], [8.384, 0.472, 5.642], [4.733, 8.795, 2.999], [7.192, 8.582, 2.794], [10.598, 8.364, 10.084], [12.552, 0.097, 10.896], [13.19, 2.906, 7.793], [0.756, 5.028, 4.276], [6.191, 1.207, 4.601], [12.496, 6.93, 4.647], [10.836, 11.709, 0.835], [7.203, 2.147, 2.422], [6.028, 6.752, 13.222], [10.728, 11.94, 10.188]], "Ga": [[6.762, 3.391, 11.688], [3.95, 4.169, 5.227], [9.713, 9.759, 13.309], [10.892, 5.549, 7.638], [2.975, 1.16, 7.071], [1.822, 4.331, 8.236], [9.72, 0.447, 0.173], [5.639, 3.876, 8.459]], "Se": [[2.237, 2.712, 12.559], [5.905, 1.237, 12.37], [8.659, 3.802, 13.152], [7.536, 12.054, 7.109], [3.596, 2.705, 8.941], [10.594, 8.059, 1.429], [12.576, 7.204, 7.022], [1.636, 10.717, 9.818], [1.61, 5.956, 10.03], [4.557, 7.997, 5.223], [5.29, 10.273, 10.056], [4.14, 12.414, 7.239], [3.062, 12.343, 12.864], [0.36, 10.546, 5.442], [7.685, 3.291, 9.513], [6.145, 4.127, 6.196], [11.287, 11.702, 7.866], [2.453, 5.681, 6.319], [8.648, 9.3, 11.243], [0.726, 0.69, 7.738], [8.779, 6.631, 8.15], [7.249, 10.259, 1.014], [12.449, 8.876, 11.626], [5.383, 12.548, 3.416], [12.947, 0.148, 3.234], [2.86, 2.065, 4.874]], "Te": [[0.904, 9.859, 1.986], [9.824, 1.564, 2.699], [11.615, 4.569, 10.061], [5.525, 6.329, 9.705], [2.009, 6.788, 0.746], [12.585, 4.074, 2.054], [10.412, 3.947, 5.649], [7.128, 4.714, 3.254]]}}, "run_times": ["a learned potential's quench at 0.5 K/ps in LAMMPS, 4 melts to a run, 4 runs (400 atoms): 6,411 to 8,800 s each on 4 vCPUs (AMD EPYC).", "a learned potential's quench of 6 small cells in LAMMPS (79 atoms): 383 s on 4 vCPUs (AMD EPYC).", "r²SCAN-D3 relaxation, 6 runs (79 to 82 atoms): 148 to 350 s each on 16 vCPUs (AMD EPYC, Intel Xeon).", "r²SCAN-D3 single point, 6 runs (79 to 82 atoms): 12 to 20 s each on 16 vCPUs (AMD EPYC, Intel Xeon).", "HSE06 single point, 6 runs (79 to 82 atoms): 52 to 94 s each on 16 vCPUs (AMD EPYC, Intel Xeon)."]}